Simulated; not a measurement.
{"series": "Adsorption of substituted benzenes on Si(111), with one H on each top Si atom", "what_changes": "the substituent", "about": "These values are gathered from the members' own records, and the series may have further members that aren't given here. A pair of members is compared in the methods that have both. The methods disagree on it if two put it in opposite orders, each by more than any stated margin, and it's otherwise too close to tell if one is within that margin. Signs are counted likewise. A percentage is null where the mean size is within the margin. Agreement between methods doesn't show that they're right.", "quantities": [{"quantity": "adsorption energy, in eV", "methods_and_checks": ["Plane-wave PAW DFT, with one adsorbate in a periodic slab's cell. A learned potential proposed the poses, r²SCAN+rVV10 relaxed the best, and the other functionals took its lowest structure, which they relaxed again on metals and left as it was elsewhere, so another form may be lower in them. Each value is for the lowest structure found in which the adsorbate stays whole, counted from the clean slab and the free adsorbate, and is negative for binding. A member that reacted in every start, or in effect in its lowest structure, is missing. Reactions weren't searched for and no barrier was calculated, so a member with no remark on a lower product may be only metastable too. Members can also differ in their cell, as each one's coverage shows, and unlike surfaces in their slab's thickness and in how fully they're ended."], "members": [{"member": "C6H6", "note": "0.9 per nm²; no bond to the surface; its class is unchecked against measurements", "r²SCAN+rVV10": -0.31, "rev-vdW-DF2": -0.33, "RPBE-D3": -0.33, "HSE06-D3": -0.43, "ωB97M-V": -0.4}, {"member": "aniline", "note": "0.9 per nm²; no bond to the surface; its class is unchecked against measurements", "r²SCAN+rVV10": -0.4, "rev-vdW-DF2": -0.41, "RPBE-D3": -0.41, "HSE06-D3": -0.52, "ωB97M-V": -0.48}, {"member": "phenol", "note": "0.9 per nm²; no bond to the surface; its class is unchecked against measurements", "r²SCAN+rVV10": -0.37, "rev-vdW-DF2": -0.38, "RPBE-D3": -0.38, "HSE06-D3": -0.48, "ωB97M-V": -0.46}], "agreement": {"margin": 0.05, "all methods": {"on_each_member's_sign": {"agree": 3, "disagree": 0}, "on_each_pair's_order": {"agree": 1, "disagree": 0, "too_close_to_tell": 2}}, "rev-vdW-DF2 against r²SCAN+rVV10": {"on_each_member's_sign": {"agree": 3, "disagree": 0}, "on_each_pair's_order": {"agree": 1, "disagree": 0, "too_close_to_tell": 2}, "mean_difference": -0.0133, "mean_absolute_difference_as_percent_of_the_mean_size": 3.7, "mean_absolute_difference_in_changes_between_members_as_percent_of_their_mean_size": 11.1}, "RPBE-D3 against r²SCAN+rVV10": {"on_each_member's_sign": {"agree": 3, "disagree": 0}, "on_each_pair's_order": {"agree": 1, "disagree": 0, "too_close_to_tell": 2}, "mean_difference": -0.0133, "mean_absolute_difference_as_percent_of_the_mean_size": 3.7, "mean_absolute_difference_in_changes_between_members_as_percent_of_their_mean_size": 11.1}, "HSE06-D3 against r²SCAN+rVV10": {"on_each_member's_sign": {"agree": 3, "disagree": 0}, "on_each_pair's_order": {"agree": 1, "disagree": 0, "too_close_to_tell": 2}, "mean_difference": -0.117, "mean_absolute_difference_as_percent_of_the_mean_size": 32.4, "mean_absolute_difference_in_changes_between_members_as_percent_of_their_mean_size": 11.1}, "ωB97M-V against r²SCAN+rVV10": {"on_each_member's_sign": {"agree": 3, "disagree": 0}, "on_each_pair's_order": {"agree": 2, "disagree": 0, "too_close_to_tell": 1}, "mean_difference": -0.0867, "mean_absolute_difference_as_percent_of_the_mean_size": 24.1, "mean_absolute_difference_in_changes_between_members_as_percent_of_their_mean_size": 11.1}}}]}